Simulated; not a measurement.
{"formula": "RbLiGd2S4", "space_group": "Cmcm", "property": "magnetic ordering temperature, exchange couplings and magnons", "method": {"name": "r²SCAN fit to collinear orders' energies, with a classical Monte Carlo", "program": "The DFT code and UppASD 6.0.2", "known_error": "Our tests had too few crystals with such spins to give its error."}, "notes": ["The couplings are from the energies of collinear orders, with the relaxed crystal held. 13 runs were made, in cells of up to 32 atoms. The k-meshes have 12 to 24 points.", "The magnons are from linear spin-wave theory without anisotropy.", "The Curie–Weiss temperature is much rougher than an ordering temperature, and can have the wrong sign where couplings compete.", "A coupling's neighbours are the number of such pairs that an atom of its first site has, on average.", "With the same couplings, quantum spins S would have mean-field and Curie–Weiss temperatures (S + 1)/S times as large as these classical ones.", "The model leaves out the spins' dipolar energy, which matters where they order at a few kelvin.", "The remaining notes are on the crystal's structure and ground state.", "The gap in r²SCAN is typically 20 to 30% too narrow, by our tests.", "r²SCAN can choose the wrong magnetic order, or give one to a crystal that really has none."], "caution": "Some of these results are doubtful; see the notes after them.", "values": {"neel_temperature_K": 6.2, "mean_field_temperature_K": 9.9, "curie_weiss_temperature_K": -14, "model_keeps_the_order": true, "magnon_bandwidth_meV": 0.9, "fastest_magnon_speed_km_per_s": 0.43, "slowest_magnon_speed_km_per_s": 0.31, "mean_spins_with_what_they_induce_μB": {"Gd": 7.0}, "chief_couplings": [{"pair": "Gd–Gd", "distance_Å": 4.04, "neighbours": 1, "spins": "opposed", "J_meV": -0.06}, {"pair": "Gd–Gd", "distance_Å": 4.08, "neighbours": 2, "spins": "parallel", "J_meV": -0.29}, {"pair": "Gd–Gd", "distance_Å": 4.14, "neighbours": 2, "spins": "opposed", "J_meV": -0.72}, {"pair": "Gd–Gd", "distance_Å": 5.34, "neighbours": 1, "spins": "opposed", "J_meV": -0.46}, {"pair": "Gd–Gd", "distance_Å": 5.75, "neighbours": 2, "spins": "opposed", "J_meV": -0.6}]}, "structure": {"cell": {"a": 4.083, "b": 13.694, "c": 14.069}, "sites": [["Rb", "4c", 0, 0.1063, 0.25], ["Li", "4c", 0, 0.8301, 0.25], ["Gd", "8f", 0, 0.366, 0.0604], ["S", "4a", 0, 0, 0], ["S", "4c", 0, 0.4185, 0.25], ["S", "8f", 0, 0.2601, 0.6062]], "relaxed_in": "r²SCAN", "starting_structure": "a guess, made by putting other elements into another crystal's structure, and relaxing or resizing it with learned potentials"}, "ground_state": {"method": "r²SCAN", "program": "dft", "energy_above_hull_meV_per_atom": 0, "magnetic_order": "antiferromagnetic"}, "notes_on_the_results": {"notes": ["They are fitted to E = −Σ J e·e over pairs of unit vectors, so a positive J favours parallel spins. There are 7 couplings, out to 7.1 Å, which take in those of longer bonds. Of the couplings, 2 are too small to tell from none, and taken as none. The fit has no separate term for one bond within that reach, at 7.11 Å, so its coupling is either missing or taken in by others. The model lacks a coupling between spins two steps apart along a row of neighbours, at 8.2 Å, which no order in a merely doubled cell can show. The fit misses the energies by 0.01 meV per spin, where those energies span 3.1 meV per spin.", "All of one atom's couplings add up to: Gd +2.57 meV. In such a sum each counts as positive where it favours this order. In the model, parallel spins lie 3.2 meV per spin above this order, with the structure held.", "In the model this order is stable against every small turn, so no spiral, canting or other order lies lower. But the coupling that the model lacks, two steps along a row, can turn such an order into a spiral, and usually lowers the ordering temperature. So a spiral isn't ruled out for the crystal."]}, "run_times": {"this_property": ["r²SCAN single point, 8 runs (spin-polarised): from 26 s (16 atoms, 24 k-points) to 83 s (32 atoms, 12 k-points) on 4 vCPUs (Intel Xeon), summing to 6.2 min.", "r²SCAN single point, 5 runs (32 atoms, 12 k-points, spin-polarised): 10 to 50 s each on 16 vCPUs, summing to 2.0 min.", "UppASD, classical Heisenberg Monte Carlo temperature scan with the model's ground state and spin waves (4 spins and 16 couplings per cell, supercells of some thousands of spins): 18 s on 16 vCPUs (AMD EPYC).", "Together these used 62 vCPU-minutes."]}}